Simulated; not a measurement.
{"formula": "Ca2Pd3Ge2", "space_group": "Pmma", "property": "Bader charges", "method": {"name": "r²SCAN, with Bader's analysis of the density", "program": "our DFT code", "known_error": "In our tests on over 100 crystals, our DFT code's and VASP's mean charges of an element differed by 0.01 e in the median, and by about 0.3 e at most, in perchlorates, where our DFT code's match a calculation with all the electrons."}, "notes": ["Sites are numbered by element in the order of the structure's list, and are given only where an element's atoms differ by 0.05 e or more.", "A Bader charge is not an oxidation state: in a salt it's usually smaller, and in an alloy it also counts how the atoms share the space.", "Our own script averages the atoms' charges, and gives any maximum of the density on a bond between two like atoms of a non-metal or metalloid to those atoms.", "Electrons between the atoms, as in an electride, count as an atom's unless the density has a maximum there."], "structure": {"cell": {"a": 9.622, "b": 4.204, "c": 7.073}, "sites": [["Ca", "2a", 0, 0, 0], ["Ca", "2f", 0.25, 0.5, 0.3542], ["Pd", "2e", 0.25, 0, 0.7125], ["Pd", "4j", 0.0617, 0.5, 0.6774], ["Ge", "2c", 0, 0, 0.5], ["Ge", "2f", 0.25, 0.5, 0.9259]], "relaxed_in": "r²SCAN", "starting_structure": "a guess, made by putting other elements into another crystal's structure, and relaxing or resizing it with learned potentials"}, "values": {"mean_charges_e": {"Ca": 1.42, "Pd": -0.67, "Ge": -0.41}, "charges_of_unlike_sites_e": {"Pd1": -0.56, "Pd2": -0.73, "Ge1": -0.19, "Ge2": -0.62}, "mean_basin_volumes_Å3": {"Ca": 14.6, "Pd": 21.2, "Ge": 25.2}}, "ground_state": {"method": "r²SCAN", "program": "our DFT code", "energy_above_hull_meV_per_atom": 73, "magnetic_order": "none"}, "run_times": {"this_property": ["Our DFT code, r²SCAN single point with Bader charges (14 atoms, 320 k-points): 26 s on 16 vCPUs (Intel Xeon)."]}}